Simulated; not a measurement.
{"property": "local vibrational modes of a defect", "host": "wurtzite GaN", "formula": "GaN", "defect": "Sc on a site of Ga paired with an interstitial Be", "symbol": "Sc_Ga–Be_i", "charge": "+2", "space_group_of_the_host": "P6_3mc", "series": ["Local modes of an interstitial Be paired with another defect, in wurtzite GaN", "Local modes of Sc_Ga–Be_i in wurtzite GaN, by charge", "Local modes of Sc_Ga–Be_i(+2) across hosts"], "method": "Every value is calculated by DFT, and not measured, in the plane-wave PAW program VASP 6.6.1, and is in the meta-GGA r²SCAN unless it's under another method's name. The cell has 72 sites, on the lattice of r²SCAN in our DFT code, with one mean-value k-point, a cutoff of 500 eV and the PAW files Be, Ga_d_GW, N_GW_new and Sc_sv_GW. Its charge has a uniform background, and its forces no correction for that. Each run began with a rough one in PBEsol, from neutral atoms, whose mismatch in charge can set off a BRMIX warning there. The form and spin that it starts from were the lowest at this charge in HSE06, in a search of many sites, shapes and spins in our DFT code, on an earlier build, in which this charge is stable for some Fermi levels. That leaves out states whose carrier spreads into the host's bands. Such a search misses a lower form in about 4% of cases. r²SCAN relaxed that start, and moved the light atom (Be#1) by ±0.02 Å along three axes. The other force constants began as the perfect supercell's in r²SCAN, with guessed springs for new bonds. Those that a local mode needs were then calculated, by further moves along it, until at least 95% of it lay along calculated moves. That analysis is by our own code. To compare methods, the screened hybrid HSE06 and the GGAs PBEsol and RPBE were each set to relax the defect in that cell, and to move it there along the highest of those modes, up to three (only the highest of a degenerate set), allowing for a small change in their shape. All keep that one lattice. Each method's own would change its values. There is no dispersion term, spin–orbit coupling, temperature or zero-point expansion of the lattice.", "lab_check": "For modes of heavier atoms, r²SCAN passed a check against 45 measured lines in semiconductors, with none in an oxide. It found no mode for one. Its harmonic values of the rest were 2.0% off on average and 9% at worst, and its changes between defects in one host were 8% off, with the right sign in 269 of the 270 that were over 3%. HSE06 was about 2% off, and PBEsol and RPBE 3 to 4% too low. Over both H and heavier atoms, 45 isotope shifts were 4.6% off. Most of the measured lines were read in abstracts, reviews and tables, and no mode in a gap of the host's bands was among them.", "known_error": "In 95 defects in oxides, nitrides and other crystals with wide gaps, a cell of about twice this size changed local modes by 0.5% on average and 2.6% at most, but for one that relaxed otherwise. A 2×2×2 k-mesh changed those of about 120 defects by 0.2% on average and 3% at most. Harder PAW files at 950 eV changed 115 defects' modes by 0.5% on average and 7% at most. Moving every atom changed three defects' by at most 0.2%. A mode near a band's edge can count as local in one cell and not in another, and one can be missed if it's weakly localised, above all in a gap, or if it lies mostly on a displaced neighbour. Under 1,000 cm⁻¹ HSE06's values, which come from its forces, are now and then rough. ", "definitions": "A local mode here lies outside the perfect crystal's phonon bands (over 1% above their top, or in a gap and 2.5% clear of them), and has at least 30% of its kinetic energy on the light atoms and their neighbours. The defect's other atoms may have modes of their own, which are given apart, and only where they were calculated and lie over 2% above the bands. The point group is that of the atoms within about 3 Å of the defect, to 0.05 Å. Modes that it makes degenerate are given as one, at their mean, since the cell's shape and its k-points can split them, and can lower the point group too. Wavenumbers are harmonic unless they're called anharmonic, and are for each element's commonest isotope. Whether a mode shows in infrared absorption or Raman scattering isn't calculated. A light atom's force constants and own wavenumbers are with every other atom held, along its three principal axes, and aren't lines of a spectrum. Its quartiles are those of the wavenumbers among which its kinetic energy along that axis is shared once all atoms move. Inside the host's bands these are rough, since they rest mostly on the perfect crystal's force constants, and are no sharp lines. A small v is a vacancy.", "structure_in_r²SCAN": {"shape": "One Be lies between the sites, with 3 N at 1.63 to 1.68 Å and 5 Ga at 2.24 to 2.57 Å. One Sc lies on a 4-fold site of Ga, with 4 N at 2.04 to 2.16 Å. Those two atoms are 3.77 Å apart.", "point_group": "Cs", "atoms_Å": {"Be#1": "0.000 0.000 0.000", "N#2": "-1.398 -0.810 0.200", "N#3": "1.416 -0.856 0.251", "N#4": "-0.041 1.659 0.248", "Ga#5": "1.712 0.995 1.045", "Ga#6": "-1.784 0.995 1.018", "Ga#7": "-0.026 -2.046 1.019", "Ga#8": "1.549 -0.967 -1.781", "Ga#9": "-0.074 1.844 -1.783", "Sc#10": "-3.193 -1.829 0.822"}, "largest_force_left_eV/Å": 0.004}, "electrons_in_r²SCAN": {"net_spin_μB": 0, "least_gap_within_one_spin_at_the_k_point_eV": 3.59, "energies_of_other_net_spins_above_it_unrelaxed_eV": {"2 μB": 3.54}}, "top_of_the_host's_phonon_bands_in_r²SCAN": "742 cm⁻¹, from the force constants of a perfect cell of 156 sites. Those lack the long-range field of the longest longitudinal optical waves, which may lie higher, or in a gap. Without that field a gap among the optical bands can also close, and a mode in it then isn't listed.", "local_modes": [{"r²SCAN_wavenumber_cm⁻¹": 912, "degeneracy": 1, "lies": "23% above the host's phonon bands", "motion": "It mainly stretches N#2–Be#1.", "shares_of_its_kinetic_energy": {"Be#1": 0.67, "N#2": 0.26}, "moves_for_a_longest_of_1": {"Be#1": "0.88 0.47 0.00", "N#2": "-0.43 -0.25 0.04", "N#3": "-0.12 0.02 -0.02", "N#4": "-0.04 -0.09 -0.01"}, "changes_of_bonds_with_those_moves": {"Be#1–N#2": 1.49, "Be#1–N#3": -0.62, "Be#1–N#4": -0.53, "Be#1–Ga#5": -0.92, "Be#1–Ga#6": 0.5, "Be#1–Ga#7": 0.44, "Be#1–Ga#8": -0.37, "Be#1–Ga#9": -0.32}, "direction_of_Be#1's_move": "90° from the c axis", "isotopes_in_r²SCAN": [{"change": "¹⁵N in place of ¹⁴N at N#2", "wavenumber_cm⁻¹": 905, "shift_cm⁻¹": -7.5}], "by_method_cm⁻¹": {"r²SCAN": 912, "HSE06": 922, "PBEsol": 895, "RPBE": 904}, "methods'_range_as_%_of_their_mean": 3.0}, {"r²SCAN_wavenumber_cm⁻¹": 826, "degeneracy": 1, "lies": "11% above the host's phonon bands", "shares_of_its_kinetic_energy": {"Be#1": 0.6, "N#3": 0.12, "N#4": 0.11}, "moves_for_a_longest_of_1": {"Be#1": "0.48 -0.88 0.00", "N#2": "-0.02 0.09 0.00", "N#3": "-0.29 0.21 -0.04", "N#4": "-0.03 0.34 0.04"}, "changes_of_bonds_with_those_moves": {"Be#1–N#3": -1.21, "Be#1–N#4": 1.22, "Be#1–Ga#6": 0.79, "Be#1–Ga#7": -0.82, "Be#1–Ga#8": -0.64, "Be#1–Ga#9": 0.66}, "direction_of_Be#1's_move": "90° from the c axis", "by_method_cm⁻¹": {"r²SCAN": 826, "HSE06": 840, "PBEsol": 814, "RPBE": 826}, "methods'_range_as_%_of_their_mean": 3.1}, {"r²SCAN_wavenumber_cm⁻¹": 511, "degeneracy": 1, "lies": "in the gap between the host's phonon bands, from 342 to 538 cm⁻¹", "motion": "It's mostly a motion of other atoms, with under a tenth of its kinetic energy on Be#1.", "shares_of_its_kinetic_energy": {"N#3": 0.34, "N#2": 0.32, "N#4": 0.07}, "moves_for_a_longest_of_1": {"Be#1": "-0.08 -0.04 0.01", "N#2": "0.04 -0.02 0.98", "N#3": "0.08 0.06 -0.99", "N#4": "0.08 0.00 -0.46", "Ga#5": "0.01 0.02 0.08", "Ga#8": "-0.01 -0.02 0.09", "Ga#9": "-0.03 0.00 0.04", "Sc#10": "0.06 0.04 -0.03"}, "changes_of_bonds_with_those_moves": {"Be#1–Ga#5": 0.13}, "by_method_cm⁻¹": {"r²SCAN": 511, "HSE06": 504, "PBEsol": 492, "RPBE": 502}, "methods'_range_as_%_of_their_mean": 3.9}, {"r²SCAN_wavenumber_cm⁻¹": 502, "degeneracy": 1, "lies": "in the gap between the host's phonon bands, from 342 to 538 cm⁻¹", "motion": "It's mostly a motion of other atoms, with under a tenth of its kinetic energy on Be#1.", "shares_of_its_kinetic_energy": {"N#4": 0.35, "N#3": 0.35, "N#2": 0.17}, "moves_for_a_longest_of_1": {"N#2": "0.37 -0.57 0.10", "N#3": "0.41 0.82 0.38", "N#4": "-0.85 0.10 -0.52", "Ga#5": "0.04 -0.07 0.01", "Ga#6": "0.03 0.04 0.02", "Ga#7": "-0.06 -0.01 -0.02", "Ga#8": "-0.02 -0.04 -0.03", "Ga#9": "0.03 -0.01 0.04"}}, {"r²SCAN_wavenumber_cm⁻¹": 493, "degeneracy": 1, "lies": "in the gap between the host's phonon bands, from 342 to 538 cm⁻¹", "shares_of_its_kinetic_energy": {"Be#1": 0.3, "N#2": 0.23, "N#3": 0.13, "N#4": 0.11, "Sc#10": 0.07, "Ga#6": 0.05, "Ga#7": 0.04}, "moves_for_a_longest_of_1": {"Be#1": "-0.51 -0.26 0.82", "N#2": "-0.52 -0.30 0.36", "N#3": "-0.46 0.01 0.24", "N#4": "-0.26 -0.33 0.22", "Ga#6": "0.11 -0.04 -0.08", "Ga#7": "0.02 0.11 -0.07", "Ga#8": "0.05 -0.04 -0.05", "Ga#9": "-0.01 0.06 -0.04", "Sc#10": "0.17 0.10 -0.08"}, "changes_of_bonds_with_those_moves": {"Be#1–N#3": -0.18, "Be#1–N#4": -0.17, "Be#1–Ga#5": 0.15, "Be#1–Ga#6": -0.79, "Be#1–Ga#7": -0.73, "Be#1–Ga#8": 0.87, "Be#1–Ga#9": 0.81}, "direction_of_Be#1's_move": "35° from the c axis"}, {"r²SCAN_wavenumber_cm⁻¹": 485, "degeneracy": 1, "lies": "in the gap between the host's phonon bands, from 342 to 538 cm⁻¹", "shares_of_its_kinetic_energy": {"Be#1": 0.27, "N#2": 0.21, "N#4": 0.14, "N#3": 0.12, "Ga#5": 0.08}, "moves_for_a_longest_of_1": {"Be#1": "-0.39 -0.23 -0.89", "N#2": "-0.44 -0.26 -0.48", "N#3": "-0.41 0.00 -0.34", "N#4": "-0.24 -0.36 -0.39", "Ga#5": "0.14 0.08 0.10", "Ga#6": "-0.01 0.03 0.05", "Ga#7": "0.02 -0.02 0.05", "Sc#10": "0.08 0.05 -0.02"}, "changes_of_bonds_with_those_moves": {"Be#1–N#2": 0.11, "Be#1–Ga#5": 1.01, "Be#1–Ga#6": 0.23, "Be#1–Ga#7": 0.23, "Be#1–Ga#8": -0.51, "Be#1–Ga#9": -0.51}, "direction_of_Be#1's_move": "27° from the c axis"}, {"r²SCAN_wavenumber_cm⁻¹": 461, "degeneracy": 1, "lies": "in the gap between the host's phonon bands, from 342 to 538 cm⁻¹", "shares_of_its_kinetic_energy": {"N#4": 0.29, "N#3": 0.27, "Be#1": 0.16, "N#2": 0.09, "Ga#7": 0.06, "Ga#6": 0.05}, "moves_for_a_longest_of_1": {"Be#1": "-0.45 0.83 -0.05", "N#2": "-0.25 0.49 -0.02", "N#3": "-0.72 0.64 -0.14", "N#4": "-0.17 0.98 0.11", "Ga#6": "0.14 -0.11 -0.07", "Ga#7": "0.02 -0.19 0.08", "Ga#8": "0.05 -0.02 -0.04", "Ga#9": "0.00 -0.06 0.04"}, "changes_of_bonds_with_those_moves": {"Be#1–N#3": -0.14, "Be#1–N#4": 0.16, "Be#1–Ga#6": -0.88, "Be#1–Ga#7": 0.96, "Be#1–Ga#8": 0.62, "Be#1–Ga#9": -0.71}}], "light_atoms_in_r²SCAN": [{"atom": "Be#1", "neighbours_Å": {"N#2": 1.628, "N#3": 1.673, "N#4": 1.678, "Ga#5": 2.239, "Ga#6": 2.283, "Ga#7": 2.285, "Ga#8": 2.55, "Ga#9": 2.566}, "principal_axes": [{"axis": "-0.89 -0.47 -0.01", "force_constant_eV/Å²": 21.4, "own_wavenumber_cm⁻¹": 803, "quartiles_cm⁻¹": [600, 910, 910]}, {"axis": "-0.47 0.89 0.00", "force_constant_eV/Å²": 17.2, "own_wavenumber_cm⁻¹": 721, "quartiles_cm⁻¹": [580, 830, 830]}, {"axis": "-0.01 -0.01 1.00", "force_constant_eV/Å²": 8.53, "own_wavenumber_cm⁻¹": 507, "quartiles_cm⁻¹": [480, 490, 550]}]}], "bonds_by_method_Å": {"mean from Be#1 to N#2, N#3 and N#4": {"r²SCAN": 1.66, "HSE06": 1.66, "PBEsol": 1.67, "RPBE": 1.668}}, "host_crystal": {"primitive_cell_Å": ["3.1839 0.0000 0.0000", "-1.5920 2.7574 0.0000", "0.0000 0.0000 5.1846"], "supercell_matrices": {"72 sites": [[-2, 1, 1], [2, -1, 1], [3, 3, 1]]}}, "run_times": ["r²SCAN relaxation, force constants and local modes, in VASP, in the small cell (73 atoms): 9,585 s on 16 vCPUs (AMD EPYC).", "HSE06 relaxation and displacements, in VASP, in the small cell (73 atoms): 2,835 s on 32 vCPUs (AMD EPYC).", "PBEsol relaxation and displacements, in VASP, in the small cell (73 atoms): 725 s on 16 vCPUs (AMD EPYC).", "RPBE relaxation and displacements, in VASP, in the small cell (73 atoms): 792 s on 16 vCPUs (Intel Xeon).", "r²SCAN single point at another spin, in VASP, in the small cell (73 atoms): 192 s on 16 vCPUs (Intel Xeon)."]}